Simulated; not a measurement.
{"subject": "Segregation of Si to the Σ11 (113)[1-10] symmetric tilt boundary of Al (fcc)", "series": ["Guests at the Σ11 (113)[1-10] symmetric tilt boundary of Al (fcc), in which the guest changes", "Si at the grain boundaries of Al (fcc), in which the boundary changes", "Si at the Σ11 (113)[1-10] symmetric tilt boundary of fcc metals, in which the host changes"], "method": "Plane-wave PAW r²SCAN, at a cutoff of 300 eV, with no spin–orbit coupling, zero-point energy or entropy. The periodic cell has 154 sites and one guest for every 0.93 nm² of the boundary, 9.4 Å from its images. Its size is fixed, and its second boundary, whose atoms are held, is 13.4 Å away. The learned potential PET-MAD proposed forms at the boundary from 46 starts. r²SCAN relaxed 6 of those forms, mostly the likeliest to be lowest. The perfect crystal, in a cell of 256 sites, was searched likewise. The starts had the guest both on sites and in holes, and an atom that it replaces goes to the perfect crystal. A guest beside a vacancy wasn't tried, and a large one may lie lower there. Relaxations ran to 0.015 eV/Å, looser than the program's default, on 4 k-points with a Gaussian smearing of 0.25 eV. Each energy is a single point on 24 k-points, at a smearing of 0.15 eV, with a search for lower electronic states, extrapolated to no smearing. In those the program solves a few k-points and interpolates to the rest, which isn't its default, and the search's trials take a coarser mesh. The other cells' meshes are about as dense. The other methods are such single points on r²SCAN's lowest structures, scaled to their own volume of Al: PBEsol (300 eV, lengths × 1.0048) and RPBE (300 eV, lengths × 1.0177). Neighbours are an element's atoms up to 1.25 times as far as its nearest. A Bader charge is left out where the program warned that the basins are ill-defined. A segregation energy is a form's energy less that of the guest's lowest form in the perfect crystal, so a negative one means that the boundary binds it. Whether the guest would dissolve or precipitate isn't tested.", "known_errors": "In our tests on 14 cases in metals, twice the area moved the lowest segregation energy by 0.04 eV on average (6% of the mean size, and at most 0.20 eV), and the change in the work of separation by 0.05 eV on average (5% of the mean size, and at most 0.39 eV). Harder searches on other potentials found a form over 0.05 eV lower, in the bulk or at the boundary, in none of 40 random cases, and on the faces in 1 of 40.", "lab_check": "This sort missed its lab check, of segregation energies in metals. Differences between guests' enthalpies in one metal were off by 0.43 eV, or 139% of their measured size. The median of three of our higher-energy boundaries stood for a polycrystal. Ours is the lowest site's energy at 0 K, while a measurement is made hot, and averages over many sites.", "clean_boundary": {"method": "r²SCAN", "crystal": "fcc", "sigma": 11, "disorientation_deg": 50.48, "energy_J_m2": 0.238, "excess_volume_A": 0.19, "work_of_separation_J_m2": 1.95, "roomiest_hole_radius_A": 2.15, "roomiest_hole_radius_in_the_bulk_A": 2.0, "repeat_in_coincidence_cells": 1, "found_by": "A search of 2,033 trials on interatomic potentials, ranked by the learned PET-MAD, varied the grains' slide, the boundary's number of atoms and its repeat, at the crystal's composition. r²SCAN relaxed the lowest candidates, and this is the lowest of those that ended soundly, or the simplest that ties with it."}, "in_the_perfect_crystal": [{"form": "in place of Al", "r²SCAN": {"site_without_the_guest": {"neighbours": "12 Al at a mean 2.82 Å", "Voronoi_volume_A3": 15.9}, "guest_to_neighbours_A": {"Al": [2.81, 2.81, 2.81, 2.81, 2.81, 2.81, 2.81, 2.81, 2.81, 2.81, 2.81, 2.81]}, "guest_Voronoi_volume_A3": 15.7, "largest_move_of_the_host_A": 0.02, "guest_Bader_charge_e": -1.62}}], "at_the_boundary": [{"form": "in place of Al, 1.3 Å from the plane", "such_places_per_nm2": 15.12, "r²SCAN": {"site_without_the_guest": {"neighbours": "11 Al at a mean 2.82 Å", "Voronoi_volume_A3": 16.5}, "guest_to_neighbours_A": {"Al": [2.62, 2.75, 2.75, 2.76, 2.76, 2.76, 2.79, 2.79, 2.87, 2.92, 2.94]}, "guest_Voronoi_volume_A3": 16.0, "largest_move_of_the_host_A": 0.1, "guest_Bader_charge_e": -1.78, "segregation_energy_eV": -0.16}}, {"form": "in place of Al, 2.5 Å from the plane", "such_places_per_nm2": 15.12, "r²SCAN": {"site_without_the_guest": {"neighbours": "12 Al at a mean 2.83 Å", "Voronoi_volume_A3": 16.1}, "guest_to_neighbours_A": {"Al": [2.76, 2.77, 2.77, 2.8, 2.8, 2.83, 2.83, 2.83, 2.85, 2.85, 2.85, 2.87]}, "guest_Voronoi_volume_A3": 15.8, "largest_move_of_the_host_A": 0.05, "guest_Bader_charge_e": -1.61, "segregation_energy_eV": -0.03}}, {"form": "in place of Al, 3.7 Å from the plane (the tightest site)", "such_places_per_nm2": 15.12, "r²SCAN": {"site_without_the_guest": {"neighbours": "12 Al at a mean 2.82 Å", "Voronoi_volume_A3": 15.9}, "guest_to_neighbours_A": {"Al": [2.79, 2.79, 2.79, 2.79, 2.79, 2.79, 2.8, 2.81, 2.81, 2.85, 2.85, 2.85]}, "guest_Voronoi_volume_A3": 15.7, "largest_move_of_the_host_A": 0.04, "guest_Bader_charge_e": -1.62, "segregation_energy_eV": 0.0}}, {"form": "in place of Al, on the plane (the roomiest site)", "such_places_per_nm2": 7.56, "r²SCAN": {"site_without_the_guest": {"neighbours": "12 Al at a mean 2.87 Å", "Voronoi_volume_A3": 17.0}, "guest_to_neighbours_A": {"Al": [2.78, 2.78, 2.82, 2.82, 2.85, 2.85, 2.86, 2.86, 2.9, 2.91, 2.92, 2.93]}, "guest_Voronoi_volume_A3": 16.7, "largest_move_of_the_host_A": 0.06, "guest_Bader_charge_e": -1.3, "segregation_energy_eV": 0.02}}, {"form": "interstitial, on the plane", "such_places_per_nm2": 7.56, "r²SCAN": {"nearest_site_of_the_clean_cell_A": 2.11, "guest_to_neighbours_A": {"Al": [2.43, 2.43, 2.43, 2.44, 2.45, 2.46, 2.71, 2.73]}, "guest_Voronoi_volume_A3": 12.9, "largest_move_of_the_host_A": 0.36, "guest_Bader_charge_e": -3.36, "segregation_energy_eV": 0.99}}, {"form": "near a site of Al, whose atom it has pushed into a hole, 1.5 Å from the plane", "such_places_per_nm2": 15.12, "r²SCAN": {"site_without_the_guest": {"neighbours": "11 Al at a mean 2.82 Å", "Voronoi_volume_A3": 16.5}, "guest_off_that_site_A": 0.86, "guest_to_neighbours_A": {"Al": [2.36, 2.46, 2.48, 2.52, 2.52, 2.88, 2.9]}, "guest_Voronoi_volume_A3": 14.7, "largest_move_of_the_host_but_for_the_pushed_atom_A": 0.48, "segregation_energy_eV": 1.47}}], "lowest_form": {"segregation_energy_eV": {"r²SCAN": -0.16, "PBEsol": -0.1, "RPBE": -0.1}, "agreement": "The methods agree on the sign. In r²SCAN, PBEsol and RPBE the boundary binds the guest. They span 0.06 eV, or 38% of the largest."}, "cohesion": {"method": "The cell is parted at the weakest cut that was found for the clean boundary (others may be as weak) by 13 Å of vacuum, with a dipole correction, and relaxed. The change in the work of separation is the guest's energy on the faces less that in its lowest form at the boundary (Rice and Wang's measure), so a positive one strengthens it and a negative one embrittles it. This is ideal brittle parting, with no plasticity, and it matters only as far as the guest gathers there. r²SCAN relaxed 3 of the potential's forms on the faces.", "lab_check": "This sort passed its lab check, of the sign of a guest's effect on cohesion in metals. Most of those measurements are loose, and the size of the change is unchecked.", "with_the_guest_in_its_lowest_form_on_or_just_under_either_face": {"form": "added, 0.9 Å beyond the outermost plane of a face", "r²SCAN": {"guest_to_neighbours_A": {"Al": [2.58, 2.58, 2.6, 2.6, 2.68]}, "largest_move_of_the_host_A": 0.17, "guest_Bader_charge_e": -1.92, "change_in_work_function_eV": 0.09, "segregation_energy_eV": -0.41}, "change_in_work_of_separation_eV_per_guest": {"r²SCAN": -0.25, "PBEsol": -0.15, "RPBE": -0.22}, "at_this_coverage": {"r²SCAN": {"J_m2": -0.04, "percent_of_the_clean_work": -2.2}}, "agreement": "The methods agree on the sign. In r²SCAN, PBEsol and RPBE it lowers the work of separation of the boundary. They span 0.10 eV, or 40% of the largest.", "on_another_form": "In PBEsol the change is that of another of r²SCAN's forms there, which lies lower in that method."}, "with_the_guest_left_where_that_cut_finds_it": {"form": "in place of Al, 0.1 Å beneath the outermost plane of a face", "r²SCAN": {"site_without_the_guest": {"neighbours": "7 Al at a mean 2.79 Å"}, "guest_to_neighbours_A": {"Al": [2.67, 2.67, 2.68, 2.68, 2.68, 2.81, 2.82]}, "largest_move_of_the_host_A": 0.07, "guest_Bader_charge_e": -1.74, "change_in_work_function_eV": 0.02, "segregation_energy_eV": -0.39}, "change_in_work_of_separation_eV_per_guest": {"r²SCAN": -0.23, "PBEsol": -0.15, "RPBE": -0.21}, "at_this_coverage": {"r²SCAN": {"J_m2": -0.04, "percent_of_the_clean_work": -2.0}}, "agreement": "The methods agree on the sign. In r²SCAN, PBEsol and RPBE it lowers the work of this parting, which isn't the easiest. They span 0.08 eV, or 35% of the largest."}}, "structure": {"about": "The lowest form at the boundary, relaxed in r²SCAN, in Å, from the guest outwards. The boundary is normal to z.", "cell": [[9.886, 4.684, 0.0], [0.0, 9.368, 0.0], [0.0, 0.0, 26.878]], "atoms": "Si 0.00 0.00 0.00; Al 0.03 -0.02 2.62; Al -1.40 2.11 -1.08; Al 0.01 -2.54 -1.07; Al -1.40 -0.44 -2.33; Al 1.41 2.11 -1.08; Al 1.41 -0.44 -2.33; Al 2.79 -0.02 0.06; Al -2.79 -0.02 0.06; Al 0.02 2.53 1.36; Al -1.39 -2.17 1.37; Al 1.43 -2.17 1.38; Al -2.80 -0.02 2.71; Al 0.00 1.70 -3.51; Al 2.86 -0.03 2.71; Al -2.82 -2.56 -1.08; Al 2.83 -2.56 -1.08; Al -2.80 2.52 1.37; Al 2.84 2.52 1.38; Al -1.38 2.11 3.83; Al 1.43 2.11 3.83; Al 0.02 -2.56 3.83; Al -2.82 1.69 -3.51; Al 2.83 1.69 -3.51; Al 0.00 -0.86 -4.74; Al -1.41 -2.99 -3.51; Al 1.41 -2.99 -3.51; Al 0.00 4.25 -2.33; Al -4.23 -0.44 -2.32; Al -4.23 2.11 -1.08; Al 4.24 -0.44 -2.32; Al 4.23 2.11 -1.08; Al 1.41 4.67 0.05; Al -1.41 -4.70 0.04; Al -4.22 -2.17 1.38; Al 4.26 -2.17 1.38; Al -1.38 -0.44 5.08; Al 1.43 -0.44 5.08; Al -2.80 -2.57 3.84; Al 2.85 -2.57 3.84; Al -2.82 -0.86 -4.74; Al 2.82 -0.86 -4.74; Al 1.44 4.67 2.71; Al -1.38 -4.70 2.71; Al 2.83 4.24 -2.33; Al -4.21 2.12 3.84; Al 4.25 2.11 3.84; Al -1.41 1.27 -5.93; Al 1.42 1.28 -5.93; Al -1.41 3.83 -4.74; Al 1.42 3.83 -4.74; Al -4.23 -2.99 -3.51; Al -2.82 -5.12 -2.33; Al 4.25 4.67 0.05; Al -4.25 -4.70 0.05; Al 0.02 1.69 6.27; Al 0.02 4.24 5.09; Al -4.21 -0.45 5.10; Al 4.26 -0.44 5.10; Al 0.01 -3.41 -5.93; Al -4.21 -4.71 2.71; Al 4.27 4.66 2.71; Al -2.80 1.69 6.27; Al -1.39 -2.99 6.27; Al 2.84 1.69 6.27; Al 1.43 -2.99 6.27; Al 2.84 4.24 5.09; Al -4.23 1.27 -5.92; Al -2.82 -3.41 -5.92; Al 4.24 1.28 -5.92; Al -1.41 -1.28 -7.15; Al 1.42 -1.28 -7.15; Al 4.24 3.83 -4.74; Al 0.02 -0.86 7.50; Al -2.80 -5.13 5.09; Al 0.01 3.41 -7.15; Al -2.80 -0.86 7.50; Al 2.84 -0.86 7.50; Al -4.22 -2.99 6.27; Al 0.01 0.86 -8.34; Al -4.23 -1.28 -7.15; Al 2.83 3.41 -7.15; Al 4.24 -1.28 -7.15; Al 4.24 6.38 -3.51; Al -4.24 -5.54 -4.74; Al -1.40 3.82 7.50; Al 1.43 3.82 7.50; Al -2.82 0.86 -8.34; Al 2.83 0.86 -8.34; Al 2.83 5.96 -5.92; Al -1.39 1.27 8.69; Al 1.43 1.27 8.69; Al -1.41 -3.83 -8.34; Al 1.42 -3.83 -8.34; Al 0.01 -3.41 8.69; Al 4.25 3.82 7.50; Al -2.82 -5.96 -7.15; Al 0.01 -1.70 -9.59; Al -4.22 1.27 8.69; Al -2.81 -3.41 8.69; Al 4.25 1.27 8.69; Al 4.26 6.38 6.27; Al -1.40 -1.28 9.92; Al 1.42 -1.28 9.92; Al -4.23 -3.83 -8.34; Al -2.82 -1.70 -9.59; Al -1.41 2.98 -9.59; Al 1.42 2.98 -9.59; Al 2.83 -1.70 -9.59; Al -4.22 -5.55 7.50; Al 0.01 3.40 9.92; Al -1.41 0.43 -10.72; Al 1.42 0.43 -10.72; Al -4.22 -1.29 9.92; Al 2.84 3.40 9.92; Al 4.25 -1.28 9.92; Al 4.24 5.54 -8.34; Al 4.24 2.98 -9.59; Al 2.84 5.95 8.69; Al 0.01 0.85 11.10; Al -2.81 0.85 11.10; Al 2.83 0.85 11.10; Al -4.23 0.43 -10.72; Al 0.01 -4.25 -10.72; Al 4.24 0.43 -10.72; Al -1.40 -3.83 11.10; Al 1.42 -3.83 11.10; Al -2.82 -4.25 -10.72; Al -2.81 -5.97 9.92; Al 2.83 5.11 -10.72; Al -4.23 -6.39 -9.59; Al -1.41 -2.11 -12.06; Al 1.42 -2.11 -12.06; Al 0.01 2.58 -12.06; Al 0.01 -1.71 12.35; Al -4.23 -3.83 11.10; Al -2.82 2.58 -12.06; Al 2.83 2.58 -12.06; Al -1.40 2.98 12.35; Al -2.82 -1.71 12.35; Al 1.42 2.98 12.35; Al 2.83 -1.71 12.35; Al -4.23 -2.11 -12.06; Al 4.24 -2.11 -12.06; Al 4.25 5.54 11.10; Al 4.25 2.98 12.35; Al -1.41 0.43 -13.39; Al 1.42 0.43 -13.39; Al -4.23 0.43 -13.39; Al 0.01 -4.25 -13.39; Al 4.24 0.43 -13.39; Al -2.82 -4.25 -13.39; Al -4.23 -6.39 12.35; Al 2.83 5.11 -13.39"}, "run_times": ["relaxations with the learned potential PET-MAD, which propose the guest's sites, 3 runs (154 to 256 atoms): 178 to 360 s each on 16 vCPUs (AMD EPYC).", "r²SCAN relaxation, 18 runs (154 to 257 atoms): 44 to 252 s each on 8 vCPUs (AMD EPYC, Intel Xeon).", "r²SCAN single point, with a search for lower electronic states, in the DFT code (256 atoms): 177 s on 32 vCPUs (Intel Xeon).", "r²SCAN single point, with a search for lower electronic states, in the DFT code, 8 runs (154 to 256 atoms): 15 to 23 s each on one H100.", "PBEsol stresses of the perfect crystal, for its lattice, in the DFT code (1 atoms): 4 s on 16 vCPUs (AMD EPYC).", "PBEsol single point, with a search for lower electronic states, in the DFT code, 6 runs (154 to 256 atoms): 13 to 16 s each on one H100.", "RPBE stresses of the perfect crystal, for its lattice, in the DFT code (1 atoms): 4 s on 16 vCPUs (AMD EPYC).", "RPBE single point, with a search for lower electronic states, in the DFT code, 6 runs (154 to 256 atoms): 14 to 26 s each on one H100.", "r²SCAN single point, with a search for lower electronic states, in the DFT code, 3 runs (154 to 155 atoms): 136 to 289 s each on 16 vCPUs (AMD EPYC, Intel Xeon).", "PBEsol single point, with a search for lower electronic states, in the DFT code (154 atoms): 241 s on 16 vCPUs (Intel Xeon).", "RPBE single point, with a search for lower electronic states, in the DFT code (154 atoms): 168 s on 16 vCPUs (Intel Xeon)."]}